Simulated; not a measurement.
{"reaction": "RhCl(PF3)2 + AlH3 → RhH(PF3)2 + AlH2Cl", "what": "Exchange of ligands in the gas: Cl on Rh changes places with H on the Al of AlH3.", "about": "One reaction of two uncharged molecules in the gas. The first is a precursor for atomic layer or chemical vapour deposition, a fragment of one or the product of its earlier exchanges, and the other a co-reactant, etchant, by-product or radical that it may meet. Such reactions run where doses overlap, and are only analogues of those on a surface. The reaction was listed by rule, so the same pair may react faster in another way, and its molecules may never have been made. Each is taken as a monomer, though some, such as BH3 and many of Al's, dimerise. Formulas show which atoms are joined, and no multiple bonds.", "method": {"program": "PySCF 2.15.1, in Gaussian basis sets with density fitting. Elements beyond Kr have scalar-relativistic core potentials, and lighter ones no relativity.", "search": "The learned potential OrbMol-v2 searched each molecule's shapes, conformers and spins. It sought the path from random guesses with the bonds half made, and by drawing the free molecules together, and followed each saddle down on both sides. Isomers of one complex are taken to interconvert freely.", "structures": "The lowest few forms of each molecule and the lowest path's saddles were relaxed in ωB97X-D3(BJ), in def2-TZVP with def2-SVP on C and H. So were that path's intermediates, and the reactants' complex and the deepest one where the potential binds them by over 34 kJ/mol, in one whole spin. That functional also gave the harmonic vibrations (by finite differences), the dipoles, the Mayer bond orders and the Hirshfeld charges, whose free atoms are spherical, spin-restricted Hartree–Fock ones.", "energies": "Single points on those structures in def2-TZVPD, with no counterpoise correction. ωB97M-V is the main method, and each molecule has the spin that is lowest in it. Open shells are unrestricted, and so is a singlet saddle, pair's complex or molecule with a partly filled d shell, where ωB97X-D3(BJ) finds that lower. Those states were tested for stability only in that functional, from which the others start. The d⁰ molecules of Cr, Ru and Os were tested too, unless a doubt says otherwise, but are taken as open shells only where all four functionals prefer that by 8 kJ/mol or more, since exact exchange favours it. Other singlet molecules are restricted and untested. r²SCAN has no exact exchange, and usually puts barriers too low. Spin–orbit coupling is left out, but for the levels of free O, OH and halogen atoms, which are from separate first-order PBE0 runs in our DFT code.", "CCSD(T)": "On restricted Hartree–Fock orbitals with a frozen core, in def2-TZVPP, plus MP2's change on going to def2-QZVPP. It isn't extrapolated to a complete basis. Transition metals' outer s and p shells, and the d shells of Ga to Br and In to I, are correlated in these valence bases with no counterpoise correction, which overbinds their saddles and complexes (by up to 26 kJ/mol, or 39%, in a few tests in MP2).", "thermal_terms": "Ideal gases at 1 bar, of rigid rotors with unscaled harmonic vibrations, each in one conformer. The entropy of modes under about 100 cm⁻¹ is damped by Grimme's formula. All the methods share these terms.", "rates": "Transition-state theory from the free reactants over each saddle, with Eckart's tunnelling. That is in series with their meeting, as hard spheres 5 Å across, and with the products' parting, by detailed balance with such a meeting (or for a single product, with its falling apart at kT/h). They're forward rates, in the limit of high pressure, with any complex in a steady state. An error of 10 kJ/mol changes one eightfold at 300 °C. The shared entropies' error can be tenfold too, and isn't in the spread."}, "known_errors": ["Against measurements on small molecules, ωB97M-V missed three of our five marks. Its reaction enthalpies are off by 7 kJ/mol on average (8%) in 27 cases with no transition metal, which passed, and by 20 (24%) in 14 with one, which missed. Its 16 rates of abstraction are off threefold on average, which passed. Its 12 other rates are off twentyfold, and their changes between like cases by 106%, which missed. The worst are its only two of transition metals: Ti(NMe2)4 with NH3 is ten million times too slow, for no known reason, and Fe(CO)4 with H2, which changes spin, 20,000 times too fast. Its 20 activation energies are off by 7 kJ/mol (42%), which missed. In that order CCSD(T), which lacks that Ti case, is off by 6%, 16%, elevenfold, eightfold and 21%. Four more cases have no calculated rate. Nearly all the rates are of silanes and germanes, and none is of Mo, W, Ru, Rh or Ir, nor of an exchange between centres, a silylation, an addition to an oxo or a transfer of O.", "In 47 random cases with a rate, most of them small, a separate search from other random starts gave one over ten times higher in 1 (2%), by 300,000 times, and over ten times lower in 2.", "DFT refines only the potential's lowest saddle for a stage, unless that fails. "], "molecules": {"RhCl(PF3)2": {"spin": "singlet", "reacting_bonds": ["Rh–Cl 2.26 Å, order 0.86"], "charges_e": ["Rh +0.13"], "dipole_D": 2.99, "symmetry_number": 1}, "AlH3": {"spin": "singlet", "reacting_bonds": ["Al–H 1.59 Å, order 0.95"], "charges_e": ["Al +0.49"], "dipole_D": 0.0, "symmetry_number": 6}, "RhH(PF3)2": {"spin": "singlet", "reacting_bonds": ["Rh–H 1.63 Å, order 0.71"], "charges_e": ["Rh +0.07"], "dipole_D": 2.06, "symmetry_number": 1}, "AlH2Cl": {"spin": "singlet", "reacting_bonds": ["Al–Cl 2.10 Å, order 1.18"], "charges_e": ["Al +0.52"], "dipole_D": 1.3, "symmetry_number": 2}}, "reaction_enthalpy_at_298_K_kJ_mol": {"ωB97M-V": -72.2, "PW6B95-D3(BJ)": -67.2, "PBE0-D3(BJ)": -67.0, "r²SCAN-D4": -59.6, "CCSD(T)": -63.7, "range": "12.6 kJ/mol, 19% of their mean size", "signs": "agree"}, "of_which_zero_point_kJ_mol": 3.3, "reaction_entropy_at_298_K_J_mol_K": 18.8, "ωB97M-V_reaction_free_energy_at_1_bar_kJ_mol": {"100 °C": -79.6, "200 °C": -82.1, "300 °C": -84.7, "400 °C": -87.3}, "paths": [{"whole_spin": "singlet", "tries": 64, "path": "The lowest found. A lower one may exist.", "stages": [{"no_barrier": "On the potential the free reactants can fall together into an intermediate with both the old and the new bonds with no barrier. ωB97X-D3(BJ) single points at 25 places on that approach, from +5 to -265 kJ/mol over those molecules in their lowest spins, show none over 4 kJ/mol, though one between two of them wouldn't show, and that functional and basis tend to bind more than ωB97M-V does."}, {"no_barrier": "On the potential the free products can fall together into an intermediate with both the old and the new bonds with no barrier. ωB97X-D3(BJ) single points at 18 places on that approach, from +3 to -205 kJ/mol over those molecules in their lowest spins, show none over 4 kJ/mol, though one between two of them wouldn't show, and that functional and basis tend to bind more than ωB97M-V does."}], "lowest_complexes_found": [{"what": "the products' complex", "enthalpy_over_the_free_reactants_at_298_K_kJ_mol": {"ωB97M-V": -284.4, "PW6B95-D3(BJ)": -280.3, "PBE0-D3(BJ)": -286.9, "r²SCAN-D4": -281.0, "range": "6.6 kJ/mol, 2% of their mean size", "signs": "agree"}, "entropy_at_298_K_J_mol_K": -144.2, "parting": ["Rh–Cl 3.93 Å, order 0.02", "Al–H 1.81 Å, order 0.43"], "forming": ["Rh–H 1.69 Å, order 0.48", "Al–Cl 2.10 Å, order 1.16"], "other_bonds_between_the_two": ["Rh–Al 2.47 Å, order 0.52", "Rh–H 1.69 Å, order 0.48"], "charge_on_the_first_reactants_atoms_e": -0.07}, {"what": "an intermediate with both the old and the new bonds", "enthalpy_over_the_free_reactants_at_298_K_kJ_mol": {"ωB97M-V": -240.5, "PW6B95-D3(BJ)": -239.8, "PBE0-D3(BJ)": -242.9, "r²SCAN-D4": -239.7, "range": "3.2 kJ/mol, 1% of their mean size", "signs": "agree"}, "entropy_at_298_K_J_mol_K": -152.7, "parting": ["Rh–Cl 2.39 Å, order 0.50", "Al–H 1.78 Å, order 0.40"], "forming": ["Rh–H 1.69 Å, order 0.49", "Al–Cl 2.24 Å, order 0.71"], "other_bonds_between_the_two": ["Rh–Al 2.72 Å, order 0.29"], "charge_on_the_first_reactants_atoms_e": 0.08}]}], "rates": {"no_saddle": "The methods enter only by the reaction's free energy, so their agreement says nothing of the rate's error.", "°C": [100, 200, 300, 400], "log10_rate_constant_cm3_per_molecule_and_s": {"hard spheres": [-9.4, -9.3, -9.3, -9.2]}, "ωB97M-V_log10_chance_per_collision": [0.0, 0.0, 0.0, 0.0], "ωB97M-V_limited_at_300_°C_by": "the reactants' meeting, so this is only a ceiling, and the need to line up can make the real rate far lower"}, "doubts": ["Some of these results are doubtful; see the notes after them."], "notes_on_the_results": {"doubts": ["At 100 °C and 1 bar a complex's free energy in ωB97M-V is 151 kJ/mol under both the free reactants' and the products'. So once collisions have cooled it the pair can be held there, and the products may come far more slowly than this rate, which counts only free reactants."]}, "run_times": ["search over shapes, conformers and spins, with the learned potential OrbMol-v2, 4 runs (4 to 10 atoms): 13 to 21 s each on 4 vCPUs (Intel Xeon).", "ωB97X-D3(BJ) relaxations and vibrations, and single points in four functionals, in PySCF, 2 runs (10 atoms): 844 to 1,721 s each on 16 vCPUs (AMD EPYC).", "ωB97X-D3(BJ) relaxations and vibrations, and single points in four functionals, in PySCF, 2 runs (4 atoms): 15 to 25 s each on 4 vCPUs (AMD EPYC).", "search for a reaction's path, with the learned potential OrbMol-v2 (14 atoms): 255 s on 16 vCPUs (AMD EPYC).", "ωB97X-D3(BJ) single points along a path, in PySCF, 2 runs (14 atoms): 1,198 to 1,428 s each on 16 vCPUs (AMD EPYC).", "ωB97X-D3(BJ) relaxation of a complex, its vibrations, and single points in four functionals, in PySCF, 2 runs (14 atoms): 1,682 to 1,752 s each on 16 vCPUs (AMD EPYC).", "CCSD(T) in a triple-zeta basis, and MP2 in that and a quadruple-zeta one, in PySCF, 2 runs (10 atoms): 2,489 to 4,893 s each on 32 vCPUs (Intel Xeon).", "CCSD(T) in a triple-zeta basis, and MP2 in that and a quadruple-zeta one, in PySCF, 2 runs (4 atoms): 7 to 17 s each on 4 vCPUs (AMD EPYC)."]}